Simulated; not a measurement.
{"reaction": "Ta(CH3O)Br4 + CH3OH → Ta(CH3O)2Br3 + HBr", "what": "Protolysis in the gas: the CH3O of CH3OH takes the place of Br on Ta, and that leaves with its H.", "about": "One reaction of two uncharged molecules in the gas. The first is a precursor for atomic layer or chemical vapour deposition, a fragment of one or the product of its earlier exchanges, and the other a co-reactant, etchant, by-product or radical that it may meet. Such reactions run where doses overlap, and are only analogues of those on a surface. The reaction was listed by rule, so the same pair may react faster in another way, and its molecules may never have been made. Each is taken as a monomer, though some, such as BH3 and many of Al's, dimerise. Formulas show which atoms are joined, and no multiple bonds.", "method": {"program": "PySCF 2.15.1, in Gaussian basis sets with density fitting. Elements beyond Kr have scalar-relativistic core potentials, and lighter ones no relativity.", "search": "The learned potential OrbMol-v2 searched each molecule's shapes, conformers and spins. It sought the path from random guesses with the bonds half made, and by drawing the free molecules together, and followed each saddle down on both sides. Isomers of one complex are taken to interconvert freely.", "structures": "The lowest few forms of each molecule and the lowest path's saddles were relaxed in ωB97X-D3(BJ), in def2-TZVP with def2-SVP on C and H. So were that path's intermediates, and the reactants' complex and the deepest one where the potential binds them by over 34 kJ/mol, in one whole spin. That functional also gave the harmonic vibrations (by finite differences), the dipoles, the Mayer bond orders and the Hirshfeld charges, whose free atoms are spherical, spin-restricted Hartree–Fock ones.", "energies": "Single points on those structures in def2-TZVPD, with no counterpoise correction. ωB97M-V is the main method, and each molecule has the spin that is lowest in it. Open shells are unrestricted, and so is a singlet saddle, pair's complex or molecule with a partly filled d shell, where ωB97X-D3(BJ) finds that lower. Those states were tested for stability only in that functional, from which the others start. The d⁰ molecules of Cr, Ru and Os were tested too, unless a doubt says otherwise, but are taken as open shells only where all four functionals prefer that by 8 kJ/mol or more, since exact exchange favours it. Other singlet molecules are restricted and untested. r²SCAN has no exact exchange, and usually puts barriers too low. Spin–orbit coupling is left out, but for the levels of free O, OH and halogen atoms, which are from separate first-order PBE0 runs in our DFT code.", "CCSD(T)": "On restricted Hartree–Fock orbitals with a frozen core, in def2-TZVPP, plus MP2's change on going to def2-QZVPP. It isn't extrapolated to a complete basis. Transition metals' outer s and p shells, and the d shells of Ga to Br and In to I, are correlated in these valence bases with no counterpoise correction, which overbinds their saddles and complexes (by up to 26 kJ/mol, or 39%, in a few tests in MP2).", "thermal_terms": "Ideal gases at 1 bar, of rigid rotors with unscaled harmonic vibrations, each in one conformer. The entropy of modes under about 100 cm⁻¹ is damped by Grimme's formula. All the methods share these terms.", "rates": "Transition-state theory from the free reactants over each saddle, with Eckart's tunnelling. That is in series with their meeting, as hard spheres 5 Å across, and with the products' parting, by detailed balance with such a meeting (or for a single product, with its falling apart at kT/h). They're forward rates, in the limit of high pressure, with any complex in a steady state. An error of 10 kJ/mol changes one eightfold at 300 °C. The shared entropies' error can be tenfold too, and isn't in the spread."}, "known_errors": ["Against measurements on small molecules, ωB97M-V missed three of our five marks. Its reaction enthalpies are off by 7 kJ/mol on average (8%) in 27 cases with no transition metal, which passed, and by 20 (24%) in 14 with one, which missed. Its 16 rates of abstraction are off threefold on average, which passed. Its 12 other rates are off twentyfold, and their changes between like cases by 106%, which missed. The worst are its only two of transition metals: Ti(NMe2)4 with NH3 is ten million times too slow, for no known reason, and Fe(CO)4 with H2, which changes spin, 20,000 times too fast. Its 20 activation energies are off by 7 kJ/mol (42%), which missed. In that order CCSD(T), which lacks that Ti case, is off by 6%, 16%, elevenfold, eightfold and 21%. Four more cases have no calculated rate. Nearly all the rates are of silanes and germanes, and none is of Mo, W, Ru, Rh or Ir, nor of an exchange between centres, a silylation, an addition to an oxo or a transfer of O.", "In 47 random cases with a rate, most of them small, a separate search from other random starts gave one over ten times higher in 1 (2%), by 300,000 times, and over ten times lower in 2.", "DFT refines only the potential's lowest saddle for a stage, unless that fails. "], "molecules": {"Ta(CH3O)Br4": {"spin": "singlet", "reacting_bonds": ["Ta–Br 2.48 Å, order 1.12"], "charges_e": ["Ta +0.56"], "dipole_D": 4.19, "symmetry_number": 1}, "CH3OH": {"spin": "singlet", "reacting_bonds": ["H–O 0.96 Å, order 0.98"], "dipole_D": 1.78, "symmetry_number": 1}, "Ta(CH3O)2Br3": {"spin": "singlet", "reacting_bonds": ["Ta–O 1.86 Å, order 1.23"], "charges_e": ["Ta +0.62"], "dipole_D": 0.88, "symmetry_number": 2}, "HBr": {"spin": "singlet", "reacting_bonds": ["H–Br 1.42 Å, order 0.99"], "dipole_D": 0.95, "symmetry_number": 1}}, "reaction_enthalpy_at_298_K_kJ_mol": {"ωB97M-V": -37.1, "PW6B95-D3(BJ)": -29.7, "PBE0-D3(BJ)": -27.8, "r²SCAN-D4": -35.8, "CCSD(T)": -34.5, "range": "9.3 kJ/mol, 28% of their mean size", "signs": "agree"}, "of_which_zero_point_kJ_mol": -9.7, "reaction_entropy_at_298_K_J_mol_K": -25.9, "ωB97M-V_reaction_free_energy_at_1_bar_kJ_mol": {"100 °C": -27.3, "200 °C": -24.6, "300 °C": -22.0, "400 °C": -19.5}, "paths": [{"whole_spin": "singlet", "tries": 176, "path": "The lowest found. A lower one may exist.", "stages": [{"saddle_between": "the reactants' complex and the products' complex, by descents on the potential, whose saddle is like this one", "imaginary_mode_cm-1": "424i", "enthalpy_over_the_free_reactants_at_298_K_kJ_mol": {"ωB97M-V": -14.5, "PW6B95-D3(BJ)": -8.5, "PBE0-D3(BJ)": -11.4, "r²SCAN-D4": -20.5, "range": "12.0 kJ/mol, 87% of their mean size", "signs": "agree"}, "of_which_zero_point_kJ_mol": -8.9, "entropy_at_298_K_J_mol_K": -173.6, "parting": ["Ta–Br 2.92 Å, order 0.41", "H–O 1.52 Å, order 0.15"], "forming": ["Ta–O 1.97 Å, order 0.88", "H–Br 1.52 Å, order 0.75"], "charge_on_the_first_reactants_atoms_e": 0.0, "structure_Å": "Ta 0.00 0.00 0.00; Br -2.35 -0.10 1.72; Br 0.94 1.46 1.83; Br -1.38 -1.43 -1.49; Br 1.77 0.45 -1.59; C 0.91 -2.07 2.19; H 1.71 -2.80 2.04; H 1.23 -1.31 2.93; H 0.01 -2.58 2.56; O 0.63 -1.43 0.97; C -1.04 2.93 -0.48; H -0.20 3.17 -1.14; H -1.97 3.35 -0.89; H -0.85 3.36 0.52; O -1.19 1.52 -0.37; H -2.15 0.99 0.68"}], "lowest_complexes_found": [{"what": "the reactants' complex", "enthalpy_over_the_free_reactants_at_298_K_kJ_mol": {"ωB97M-V": -96.4, "PW6B95-D3(BJ)": -87.8, "PBE0-D3(BJ)": -86.3, "r²SCAN-D4": -86.7, "range": "10.1 kJ/mol, 11% of their mean size", "signs": "agree"}, "entropy_at_298_K_J_mol_K": -162.1, "parting": ["Ta–Br 2.53 Å, order 0.96", "H–O 0.97 Å, order 0.91"], "forming": ["Ta–O 2.25 Å, order 0.41", "H–Br 2.55 Å, order 0.03"], "charge_on_the_first_reactants_atoms_e": -0.21}]}], "rates": {"°C": [100, 200, 300, 400], "log10_rate_constant_cm3_per_molecule_and_s": {"ωB97M-V": [-13.5, -13.8, -14.0, -14.1], "PW6B95-D3(BJ)": [-14.4, -14.5, -14.5, -14.5], "PBE0-D3(BJ)": [-14.0, -14.2, -14.3, -14.3], "r²SCAN-D4": [-12.7, -13.2, -13.4, -13.6], "range": [1.7, 1.3, 1.1, 0.9]}, "ωB97M-V_log10_chance_per_collision": [-4.1, -4.5, -4.7, -4.8], "ωB97M-V_limited_at_300_°C_by": "a saddle", "ωB97M-V_tunnelling_factor_at_the_highest_saddle": [1.0, 1.0, 1.0, 1.0]}, "doubts": ["Some of these results are doubtful; see the notes after them."], "notes_on_the_results": {"doubts": ["Its highest saddle lies below the free reactants in electronic energy, where transition-state theory overstates the rate. No barrier was sought on the way into the complex before it."]}, "run_times": ["search over shapes, conformers and spins, with the learned potential OrbMol-v2, 4 runs (2 to 14 atoms): 12 to 43 s each on 4 vCPUs (AMD EPYC, Intel Xeon).", "ωB97X-D3(BJ) relaxations and vibrations, and single points in four functionals, in PySCF (10 atoms): 2,330 s on 8 vCPUs (Intel Xeon).", "ωB97X-D3(BJ) relaxations and vibrations, and single points in four functionals, in PySCF, 2 runs (2 to 6 atoms): 10 to 31 s each on 4 vCPUs (AMD EPYC).", "ωB97X-D3(BJ) relaxations and vibrations, and single points in four functionals, in PySCF (14 atoms): 2,617 s on 16 vCPUs (AMD EPYC).", "search for a reaction's path, with the learned potential OrbMol-v2, 2 runs (16 atoms): 366 to 474 s each on 16 vCPUs (AMD EPYC).", "ωB97X-D3(BJ) saddle search and vibrations, and single points in four functionals, in PySCF (16 atoms): 1,855 s on 16 vCPUs (AMD EPYC).", "ωB97X-D3(BJ) relaxation of a complex, its vibrations, and single points in four functionals, in PySCF (16 atoms): 2,065 s on 16 vCPUs (Intel Xeon).", "CCSD(T) in a triple-zeta basis, and MP2 in that and a quadruple-zeta one, in PySCF, 2 runs (10 to 14 atoms): 3,405 to 4,292 s each on 32 vCPUs (AMD EPYC, Intel Xeon).", "CCSD(T) in a triple-zeta basis, and MP2 in that and a quadruple-zeta one, in PySCF, 2 runs (2 to 6 atoms): 6 to 21 s each on 4 vCPUs (AMD EPYC)."]}